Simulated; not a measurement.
{"series": "Thermal ALD from Ru(Me-amd)2(CO)2 and H2", "what_changes": "the film or its face", "about": "These values are gathered from the members' own records, and the series may have further members that aren't given here. A pair of members is compared in the methods that have both. The methods disagree on it if two put it in opposite orders, each by more than any stated margin, and it's otherwise too close to tell if one is within that margin. Signs are counted likewise. A percentage is null where the mean size is within the margin. Agreement between methods doesn't show that they're right.", "quantities": [{"quantity": "the lowest temperature at which the film grows, limited or not, in K", "methods_and_checks": ["Our own mean-field simulations of thermal ALD on one face of the film, every 25 °C from 50 to 650 °C, with rate constants from plane-wave DFT: rev-vdW-DF2's structures and vibrations, and each functional's single points. Doses are 10 Pa of the precursor for 2 s and 100 Pa of each co-reactant for 10 s. optB88-vdW is close kin to rev-vdW-DF2, and RPBE has no dispersion, which can give a molecule a false barrier to landing. The model has only the film's own surface and buries free carbon only where a quantity says so, so it can miss the decomposition that ends a real window. It assumes that by-products never return, so that an uphill cycle can run, that a dose of Si or B limits itself, and that just one layer of a compound film can react in a cycle, and mixes freely. It also assumes that H and a co-reactant's own species don't crowd the precursor's, though in DFT's layers they do. Many windows rest on that, so a note gives rev-vdW-DF2's value with shared crowding where it differs. Each cycle has its own list of steps, whose choice can change a carbon-bearing precursor's growth hundreds of times, and decide whether there is any. A full layer can jam, since a step's products need their whole size in it, which can give a false lack of growth. Growth can be very sensitive to those sizes: making one residue 7% smaller cut one cycle's a hundredfold, and giving fragments that differ only in H their own sizes, in place of one, moved some onsets by over 200 K, in several functionals alike. Growth counts as the film's where it's near its composition, the precursor doesn't go on depositing with its residues, and no one foreign solid stays favoured, with over one atom a nm² of its foreign elements on the face, through all the doses (in unlimited growth, the precursor's) of the last cycle, or of most of the last ones where they swing. One usually is after some dose, so a real film may be impure. Growth doesn't count as self-limited where a longer dose of the precursor, or of a co-reactant with Al or Zn, was found to raise the deposit steeply, to several layers. All four functionals put every checked deposition from a halide, a carbonyl or RuO4 too far uphill, by about half of its enthalpy's mean size, so a lack of growth, or etching, may be false even where they agree. This model missed our pass mark against published processes (70% of each outcome right, and temperatures within 50 K, better than guessing their median and 75% in order). So did an earlier version, whose cases guided its changes. It ran at its own doses, on flat faces, and is fitted to no case, but wasn't built blind to any. Growth counted, self-limited or not, at any temperature that the paper tried, unless one foreign solid stayed favoured. The figures are rev-vdW-DF2's. Its new cases are too few for a pass. Of 6 processes that grew the metal, it grew it in 3, but all of those are just old cases with one more dose. In 6 that grew an oxide or a nitride, it grew no metal, but nothing else either. For 7 precursors, its temperatures of decomposition were a mean 219 K from the published ones (42% of the absolute temperature; +162 K with its sign), or 120 K (23%; +40 K) if their carbon can become graphite, against 85 K for guessing their median. Many of the published ones are only upper bounds, and one is disputed. On the old cases, which are no test of the changes, it grew the metal in 19 of the 24 that did (RPBE in 4, and rev-vdW-DF2 in 2 if every adsorbate crowds every other), and wrongly in 3 of the 11 that didn't. It was off by 78 K (16%; +58 K) in 18 lowest reported temperatures of growth, against 47 K for guessing, and by 267 K (50%; +255 K) in 8 of decomposition, or 126 K (24%; +37 K) with graphite, against 86 K. Temperatures outside 50 to 650 °C count as those ends, and without graphite 9 of the 15 precursors didn't decompose below 650 °C. Most of the processes that grew the metal burn the ligands of Ru, Rh or Ir, and none confirms the model's growth from a chloride, or of a silicide or an aluminide. The model also missed our pass mark on published processes for Co, Cu, Ni, Pt, W and four nitrides, with no silicide or aluminide among them. They were listed beforehand, but the model was then changed after runs on closely related cycles, and a few weren't calculated. In rev-vdW-DF2 it grew the metal in 13 of 15 that did (7 if every adsorbate crowds every other, and 4 in RPBE), though two of those were only a Cu precursor's own decomposition. The count stayed at 13 until more of nitrogen's steps were added, which made it 14, but that came after these results had been seen, so the gain is no test. It grew the metal in just 2 of 12 more that had been set aside as poorer tests. It grew a conducting nitride in 2 of 10 that did, and only from 450 °C. Of 28 that gave an oxide, another nitride or nothing, it wrongly grew the conductor in 11 (4 with that crowding), and nothing in 14. With O₂ or O₃ as the only co-reactant, all 12 processes of Co, Cu, Ni and W really gave oxides, but it gave the metal in 7. It was off by a mean 122 K (23% of the absolute temperature; +89 K with its sign) in 11 lowest reported temperatures of growth, most of all on the nitrides, against 79 K for guessing their median. In 11 temperatures of decomposition, many only bounds and none on Cu or Ni, it was off by 264 K (51%; +264 K), or 135 K (26%; +84 K) with graphite, against 66 K. Those figures count as 650 °C the 2 that didn't grow below that, and the 7 that didn't decompose (1 with graphite)."], "members": [{"member": "Ru(0001)", "note": "None up to 923 K in rev-vdW-DF2, optB88-vdW and RPBE. The cycles already deposit from 448 K in rev-vdW-DF2 (solid C), 498 K in r²SCAN+rVV10 (solid C) and 448 K in optB88-vdW (solid C), and only the favouring of that solid keeps this from counting. How much of it would form wasn't calculated. As the precursor lands, a ligand already lets go of much of its hold on the metal, so its binding includes that, and its first barriers aren't those of the whole molecule. Whether a search finds such a form is partly chance, and can make similar precursors' binding differ by over 2 eV. The precursor's carbon has no sink in the model's main runs, so any that stays shuts the face, and limits the growth by assumption. A lack of deposition by the precursor alone, or a window's upper end, is therefore no sign that it's stable. In the other limit, if its carbon can also become graphite with no barrier, which may be too easy, the precursor alone first goes on depositing at 175 °C in rev-vdW-DF2. Only bare C atoms and chains become graphite, so any other fragments can jam the face, and delay that by over 100 K.", "r²SCAN+rVV10": 573.0}, {"member": "Ru(10-11)", "note": "None up to 923 K in rev-vdW-DF2, r²SCAN+rVV10, optB88-vdW and RPBE. The cycles already deposit from 423 K in rev-vdW-DF2 (solid C), 448 K in r²SCAN+rVV10 (solid C) and 448 K in optB88-vdW (solid C), and only the favouring of that solid keeps this from counting. How much of it would form wasn't calculated. As the precursor lands, a ligand already lets go of much of its hold on the metal, so its binding includes that, and its first barriers aren't those of the whole molecule. Whether a search finds such a form is partly chance, and can make similar precursors' binding differ by over 2 eV. The precursor's carbon has no sink in the model's main runs, so any that stays shuts the face, and limits the growth by assumption. A lack of deposition by the precursor alone, or a window's upper end, is therefore no sign that it's stable. In the other limit, if its carbon can also become graphite with no barrier, which may be too easy, the precursor alone first goes on depositing at 125 °C in rev-vdW-DF2. Only bare C atoms and chains become graphite, so any other fragments can jam the face, and delay that by over 100 K."}, {"member": "Ru(10-15)", "note": "None up to 923 K in r²SCAN+rVV10. With shared crowding, none. The cycles already deposit from 423 K in r²SCAN+rVV10 (solid C), 323 K in optB88-vdW (solid C) and 398 K in RPBE (solid C), and only the favouring of that solid keeps this from counting. How much of it would form wasn't calculated. At 100 °C rev-vdW-DF2 favours solid C after Ru(Me-amd)2(CO)2, by 0.73 eV an atom. The model keeps such atoms on top, for another dose to remove, so a real film may be less pure, or that solid. In the model all sites are alike, and each fragment and top has the best place that was found, so on this face every site can act as the step's edge, and the terraces have no paths of their own. As the precursor lands, a ligand already lets go of much of its hold on the metal, so its binding includes that, and its first barriers aren't those of the whole molecule. Whether a search finds such a form is partly chance, and can make similar precursors' binding differ by over 2 eV. The precursor's carbon has no sink in the model's main runs, so any that stays shuts the face, and limits the growth by assumption. A lack of deposition by the precursor alone, or a window's upper end, is therefore no sign that it's stable. In the other limit, if its carbon can also become graphite with no barrier, which may be too easy, the precursor alone first goes on depositing at 125 °C in rev-vdW-DF2. Only bare C atoms and chains become graphite, so any other fragments can jam the face, and delay that by over 100 K. Growth counts as self-limited at 75 to 650 °C in optB88-vdW; 275 to 300 and 400 to 650 °C in RPBE, though it's unlimited at a lower temperature. Only thresholds tell the two apart, so it may still rise in step with the dose. At 125 °C in optB88-vdW the cycles don't settle, but swing, and their mean is given. Such swings need the model's uniform layer, and may not be real.", "rev-vdW-DF2": 373.0, "optB88-vdW": 348.0, "RPBE": 473.0}]}, {"quantity": "the lowest temperature at which one dose of the precursor by itself leaves a C atom a nm² in broken ligands, in K", "methods_and_checks": ["Our own mean-field simulations of thermal ALD on one face of the film, every 25 °C from 50 to 650 °C, with rate constants from plane-wave DFT: rev-vdW-DF2's structures and vibrations, and each functional's single points. Doses are 10 Pa of the precursor for 2 s and 100 Pa of each co-reactant for 10 s. optB88-vdW is close kin to rev-vdW-DF2, and RPBE has no dispersion, which can give a molecule a false barrier to landing. The model has only the film's own surface and buries free carbon only where a quantity says so, so it can miss the decomposition that ends a real window. It assumes that by-products never return, so that an uphill cycle can run, that a dose of Si or B limits itself, and that just one layer of a compound film can react in a cycle, and mixes freely. It also assumes that H and a co-reactant's own species don't crowd the precursor's, though in DFT's layers they do. Many windows rest on that, so a note gives rev-vdW-DF2's value with shared crowding where it differs. Each cycle has its own list of steps, whose choice can change a carbon-bearing precursor's growth hundreds of times, and decide whether there is any. A full layer can jam, since a step's products need their whole size in it, which can give a false lack of growth. Growth can be very sensitive to those sizes: making one residue 7% smaller cut one cycle's a hundredfold, and giving fragments that differ only in H their own sizes, in place of one, moved some onsets by over 200 K, in several functionals alike. Growth counts as the film's where it's near its composition, the precursor doesn't go on depositing with its residues, and no one foreign solid stays favoured, with over one atom a nm² of its foreign elements on the face, through all the doses (in unlimited growth, the precursor's) of the last cycle, or of most of the last ones where they swing. One usually is after some dose, so a real film may be impure. Growth doesn't count as self-limited where a longer dose of the precursor, or of a co-reactant with Al or Zn, was found to raise the deposit steeply, to several layers. All four functionals put every checked deposition from a halide, a carbonyl or RuO4 too far uphill, by about half of its enthalpy's mean size, so a lack of growth, or etching, may be false even where they agree. This model missed our pass mark against published processes (70% of each outcome right, and temperatures within 50 K, better than guessing their median and 75% in order). So did an earlier version, whose cases guided its changes. It ran at its own doses, on flat faces, and is fitted to no case, but wasn't built blind to any. Growth counted, self-limited or not, at any temperature that the paper tried, unless one foreign solid stayed favoured. The figures are rev-vdW-DF2's. Its new cases are too few for a pass. Of 6 processes that grew the metal, it grew it in 3, but all of those are just old cases with one more dose. In 6 that grew an oxide or a nitride, it grew no metal, but nothing else either. For 7 precursors, its temperatures of decomposition were a mean 219 K from the published ones (42% of the absolute temperature; +162 K with its sign), or 120 K (23%; +40 K) if their carbon can become graphite, against 85 K for guessing their median. Many of the published ones are only upper bounds, and one is disputed. On the old cases, which are no test of the changes, it grew the metal in 19 of the 24 that did (RPBE in 4, and rev-vdW-DF2 in 2 if every adsorbate crowds every other), and wrongly in 3 of the 11 that didn't. It was off by 78 K (16%; +58 K) in 18 lowest reported temperatures of growth, against 47 K for guessing, and by 267 K (50%; +255 K) in 8 of decomposition, or 126 K (24%; +37 K) with graphite, against 86 K. Temperatures outside 50 to 650 °C count as those ends, and without graphite 9 of the 15 precursors didn't decompose below 650 °C. Most of the processes that grew the metal burn the ligands of Ru, Rh or Ir, and none confirms the model's growth from a chloride, or of a silicide or an aluminide. The model also missed our pass mark on published processes for Co, Cu, Ni, Pt, W and four nitrides, with no silicide or aluminide among them. They were listed beforehand, but the model was then changed after runs on closely related cycles, and a few weren't calculated. In rev-vdW-DF2 it grew the metal in 13 of 15 that did (7 if every adsorbate crowds every other, and 4 in RPBE), though two of those were only a Cu precursor's own decomposition. The count stayed at 13 until more of nitrogen's steps were added, which made it 14, but that came after these results had been seen, so the gain is no test. It grew the metal in just 2 of 12 more that had been set aside as poorer tests. It grew a conducting nitride in 2 of 10 that did, and only from 450 °C. Of 28 that gave an oxide, another nitride or nothing, it wrongly grew the conductor in 11 (4 with that crowding), and nothing in 14. With O₂ or O₃ as the only co-reactant, all 12 processes of Co, Cu, Ni and W really gave oxides, but it gave the metal in 7. It was off by a mean 122 K (23% of the absolute temperature; +89 K with its sign) in 11 lowest reported temperatures of growth, most of all on the nitrides, against 79 K for guessing their median. In 11 temperatures of decomposition, many only bounds and none on Cu or Ni, it was off by 264 K (51%; +264 K), or 135 K (26%; +84 K) with graphite, against 66 K. Those figures count as 650 °C the 2 that didn't grow below that, and the 7 that didn't decompose (1 with graphite)."], "members": [{"member": "Ru(0001)", "note": "Perhaps lower in rev-vdW-DF2, r²SCAN+rVV10, optB88-vdW and RPBE. As the precursor lands, a ligand already lets go of much of its hold on the metal, so its binding includes that, and its first barriers aren't those of the whole molecule. Whether a search finds such a form is partly chance, and can make similar precursors' binding differ by over 2 eV. The precursor's carbon has no sink in the model's main runs, so any that stays shuts the face, and limits the growth by assumption. A lack of deposition by the precursor alone, or a window's upper end, is therefore no sign that it's stable. In the other limit, if its carbon can also become graphite with no barrier, which may be too easy, the precursor alone first goes on depositing at 175 °C in rev-vdW-DF2. Only bare C atoms and chains become graphite, so any other fragments can jam the face, and delay that by over 100 K.", "rev-vdW-DF2": 323.0, "r²SCAN+rVV10": 323.0, "optB88-vdW": 323.0, "RPBE": 323.0}, {"member": "Ru(10-11)", "note": "Perhaps lower in rev-vdW-DF2, r²SCAN+rVV10, optB88-vdW and RPBE. As the precursor lands, a ligand already lets go of much of its hold on the metal, so its binding includes that, and its first barriers aren't those of the whole molecule. Whether a search finds such a form is partly chance, and can make similar precursors' binding differ by over 2 eV. The precursor's carbon has no sink in the model's main runs, so any that stays shuts the face, and limits the growth by assumption. A lack of deposition by the precursor alone, or a window's upper end, is therefore no sign that it's stable. In the other limit, if its carbon can also become graphite with no barrier, which may be too easy, the precursor alone first goes on depositing at 125 °C in rev-vdW-DF2. Only bare C atoms and chains become graphite, so any other fragments can jam the face, and delay that by over 100 K.", "rev-vdW-DF2": 323.0, "r²SCAN+rVV10": 323.0, "optB88-vdW": 323.0, "RPBE": 323.0}, {"member": "Ru(10-15)", "note": "Perhaps lower in rev-vdW-DF2, r²SCAN+rVV10, optB88-vdW and RPBE. In the model all sites are alike, and each fragment and top has the best place that was found, so on this face every site can act as the step's edge, and the terraces have no paths of their own. As the precursor lands, a ligand already lets go of much of its hold on the metal, so its binding includes that, and its first barriers aren't those of the whole molecule. Whether a search finds such a form is partly chance, and can make similar precursors' binding differ by over 2 eV. The precursor's carbon has no sink in the model's main runs, so any that stays shuts the face, and limits the growth by assumption. A lack of deposition by the precursor alone, or a window's upper end, is therefore no sign that it's stable. In the other limit, if its carbon can also become graphite with no barrier, which may be too easy, the precursor alone first goes on depositing at 125 °C in rev-vdW-DF2. Only bare C atoms and chains become graphite, so any other fragments can jam the face, and delay that by over 100 K.", "rev-vdW-DF2": 323.0, "r²SCAN+rVV10": 323.0, "optB88-vdW": 323.0, "RPBE": 323.0}], "agreement": {"margin": 25.0, "all methods but RPBE": {"on_each_member's_sign": {"agree": 3, "disagree": 0}, "on_each_pair's_order": {"agree": 0, "disagree": 0, "too_close_to_tell": 3}}, "all methods": {"on_each_member's_sign": {"agree": 3, "disagree": 0}, "on_each_pair's_order": {"agree": 0, "disagree": 0, "too_close_to_tell": 3}}, "r²SCAN+rVV10 against rev-vdW-DF2": {"on_each_member's_sign": {"agree": 3, "disagree": 0}, "on_each_pair's_order": {"agree": 0, "disagree": 0, "too_close_to_tell": 3}, "mean_difference": 0.0, "mean_absolute_difference_as_percent_of_the_mean_size": 0.0, "mean_absolute_difference_in_changes_between_members_as_percent_of_their_mean_size": null}, "optB88-vdW against rev-vdW-DF2": {"on_each_member's_sign": {"agree": 3, "disagree": 0}, "on_each_pair's_order": {"agree": 0, "disagree": 0, "too_close_to_tell": 3}, "mean_difference": 0.0, "mean_absolute_difference_as_percent_of_the_mean_size": 0.0, "mean_absolute_difference_in_changes_between_members_as_percent_of_their_mean_size": null}, "RPBE against rev-vdW-DF2": {"on_each_member's_sign": {"agree": 3, "disagree": 0}, "on_each_pair's_order": {"agree": 0, "disagree": 0, "too_close_to_tell": 3}, "mean_difference": 0.0, "mean_absolute_difference_as_percent_of_the_mean_size": 0.0, "mean_absolute_difference_in_changes_between_members_as_percent_of_their_mean_size": null}}}, {"quantity": "the lowest temperature at which the precursor by itself goes on depositing if its carbon can also become graphite with no barrier, in K", "methods_and_checks": ["Our own mean-field simulations of thermal ALD on one face of the film, every 25 °C from 50 to 650 °C, with rate constants from plane-wave DFT: rev-vdW-DF2's structures and vibrations, and each functional's single points. Doses are 10 Pa of the precursor for 2 s and 100 Pa of each co-reactant for 10 s. optB88-vdW is close kin to rev-vdW-DF2, and RPBE has no dispersion, which can give a molecule a false barrier to landing. The model has only the film's own surface and buries free carbon only where a quantity says so, so it can miss the decomposition that ends a real window. It assumes that by-products never return, so that an uphill cycle can run, that a dose of Si or B limits itself, and that just one layer of a compound film can react in a cycle, and mixes freely. It also assumes that H and a co-reactant's own species don't crowd the precursor's, though in DFT's layers they do. Many windows rest on that, so a note gives rev-vdW-DF2's value with shared crowding where it differs. Each cycle has its own list of steps, whose choice can change a carbon-bearing precursor's growth hundreds of times, and decide whether there is any. A full layer can jam, since a step's products need their whole size in it, which can give a false lack of growth. Growth can be very sensitive to those sizes: making one residue 7% smaller cut one cycle's a hundredfold, and giving fragments that differ only in H their own sizes, in place of one, moved some onsets by over 200 K, in several functionals alike. Growth counts as the film's where it's near its composition, the precursor doesn't go on depositing with its residues, and no one foreign solid stays favoured, with over one atom a nm² of its foreign elements on the face, through all the doses (in unlimited growth, the precursor's) of the last cycle, or of most of the last ones where they swing. One usually is after some dose, so a real film may be impure. Growth doesn't count as self-limited where a longer dose of the precursor, or of a co-reactant with Al or Zn, was found to raise the deposit steeply, to several layers. All four functionals put every checked deposition from a halide, a carbonyl or RuO4 too far uphill, by about half of its enthalpy's mean size, so a lack of growth, or etching, may be false even where they agree. This model missed our pass mark against published processes (70% of each outcome right, and temperatures within 50 K, better than guessing their median and 75% in order). So did an earlier version, whose cases guided its changes. It ran at its own doses, on flat faces, and is fitted to no case, but wasn't built blind to any. Growth counted, self-limited or not, at any temperature that the paper tried, unless one foreign solid stayed favoured. The figures are rev-vdW-DF2's. Its new cases are too few for a pass. Of 6 processes that grew the metal, it grew it in 3, but all of those are just old cases with one more dose. In 6 that grew an oxide or a nitride, it grew no metal, but nothing else either. For 7 precursors, its temperatures of decomposition were a mean 219 K from the published ones (42% of the absolute temperature; +162 K with its sign), or 120 K (23%; +40 K) if their carbon can become graphite, against 85 K for guessing their median. Many of the published ones are only upper bounds, and one is disputed. On the old cases, which are no test of the changes, it grew the metal in 19 of the 24 that did (RPBE in 4, and rev-vdW-DF2 in 2 if every adsorbate crowds every other), and wrongly in 3 of the 11 that didn't. It was off by 78 K (16%; +58 K) in 18 lowest reported temperatures of growth, against 47 K for guessing, and by 267 K (50%; +255 K) in 8 of decomposition, or 126 K (24%; +37 K) with graphite, against 86 K. Temperatures outside 50 to 650 °C count as those ends, and without graphite 9 of the 15 precursors didn't decompose below 650 °C. Most of the processes that grew the metal burn the ligands of Ru, Rh or Ir, and none confirms the model's growth from a chloride, or of a silicide or an aluminide. The model also missed our pass mark on published processes for Co, Cu, Ni, Pt, W and four nitrides, with no silicide or aluminide among them. They were listed beforehand, but the model was then changed after runs on closely related cycles, and a few weren't calculated. In rev-vdW-DF2 it grew the metal in 13 of 15 that did (7 if every adsorbate crowds every other, and 4 in RPBE), though two of those were only a Cu precursor's own decomposition. The count stayed at 13 until more of nitrogen's steps were added, which made it 14, but that came after these results had been seen, so the gain is no test. It grew the metal in just 2 of 12 more that had been set aside as poorer tests. It grew a conducting nitride in 2 of 10 that did, and only from 450 °C. Of 28 that gave an oxide, another nitride or nothing, it wrongly grew the conductor in 11 (4 with that crowding), and nothing in 14. With O₂ or O₃ as the only co-reactant, all 12 processes of Co, Cu, Ni and W really gave oxides, but it gave the metal in 7. It was off by a mean 122 K (23% of the absolute temperature; +89 K with its sign) in 11 lowest reported temperatures of growth, most of all on the nitrides, against 79 K for guessing their median. In 11 temperatures of decomposition, many only bounds and none on Cu or Ni, it was off by 264 K (51%; +264 K), or 135 K (26%; +84 K) with graphite, against 66 K. Those figures count as 650 °C the 2 that didn't grow below that, and the 7 that didn't decompose (1 with graphite)."], "members": [{"member": "Ru(0001)", "note": "No temperature can be given in RPBE. As the precursor lands, a ligand already lets go of much of its hold on the metal, so its binding includes that, and its first barriers aren't those of the whole molecule. Whether a search finds such a form is partly chance, and can make similar precursors' binding differ by over 2 eV. The precursor's carbon has no sink in the model's main runs, so any that stays shuts the face, and limits the growth by assumption. A lack of deposition by the precursor alone, or a window's upper end, is therefore no sign that it's stable. In the other limit, if its carbon can also become graphite with no barrier, which may be too easy, the precursor alone first goes on depositing at 175 °C in rev-vdW-DF2. Only bare C atoms and chains become graphite, so any other fragments can jam the face, and delay that by over 100 K.", "rev-vdW-DF2": 448.0, "r²SCAN+rVV10": 473.0, "optB88-vdW": 448.0}, {"member": "Ru(10-11)", "note": "No temperature can be given in RPBE. With shared crowding, 423 K. As the precursor lands, a ligand already lets go of much of its hold on the metal, so its binding includes that, and its first barriers aren't those of the whole molecule. Whether a search finds such a form is partly chance, and can make similar precursors' binding differ by over 2 eV. The precursor's carbon has no sink in the model's main runs, so any that stays shuts the face, and limits the growth by assumption. A lack of deposition by the precursor alone, or a window's upper end, is therefore no sign that it's stable. In the other limit, if its carbon can also become graphite with no barrier, which may be too easy, the precursor alone first goes on depositing at 125 °C in rev-vdW-DF2. Only bare C atoms and chains become graphite, so any other fragments can jam the face, and delay that by over 100 K.", "rev-vdW-DF2": 398.0, "r²SCAN+rVV10": 448.0, "optB88-vdW": 398.0}, {"member": "Ru(10-15)", "note": "With shared crowding, 348 K. In the model all sites are alike, and each fragment and top has the best place that was found, so on this face every site can act as the step's edge, and the terraces have no paths of their own. As the precursor lands, a ligand already lets go of much of its hold on the metal, so its binding includes that, and its first barriers aren't those of the whole molecule. Whether a search finds such a form is partly chance, and can make similar precursors' binding differ by over 2 eV. The precursor's carbon has no sink in the model's main runs, so any that stays shuts the face, and limits the growth by assumption. A lack of deposition by the precursor alone, or a window's upper end, is therefore no sign that it's stable. In the other limit, if its carbon can also become graphite with no barrier, which may be too easy, the precursor alone first goes on depositing at 125 °C in rev-vdW-DF2. Only bare C atoms and chains become graphite, so any other fragments can jam the face, and delay that by over 100 K.", "rev-vdW-DF2": 398.0, "r²SCAN+rVV10": 423.0, "optB88-vdW": 448.0, "RPBE": 398.0}], "agreement": {"margin": 25.0, "all methods but RPBE": {"on_each_member's_sign": {"agree": 3, "disagree": 0}, "on_each_pair's_order": {"agree": 0, "disagree": 0, "too_close_to_tell": 3}}, "all methods": {"on_each_member's_sign": {"agree": 3, "disagree": 0}, "on_each_pair's_order": {"agree": 0, "disagree": 0, "too_close_to_tell": 3}}, "r²SCAN+rVV10 against rev-vdW-DF2": {"on_each_member's_sign": {"agree": 3, "disagree": 0}, "on_each_pair's_order": {"agree": 1, "disagree": 0, "too_close_to_tell": 2}, "mean_difference": 33.3, "mean_absolute_difference_as_percent_of_the_mean_size": 8.0, "mean_absolute_difference_in_changes_between_members_as_percent_of_their_mean_size": 50.0}, "optB88-vdW against rev-vdW-DF2": {"on_each_member's_sign": {"agree": 3, "disagree": 0}, "on_each_pair's_order": {"agree": 1, "disagree": 0, "too_close_to_tell": 2}, "mean_difference": 16.7, "mean_absolute_difference_as_percent_of_the_mean_size": 4.0, "mean_absolute_difference_in_changes_between_members_as_percent_of_their_mean_size": 100.0}}}, {"quantity": "the width of the film's window of self-limited growth up to 400 °C, in K (25 for each temperature in it)", "methods_and_checks": ["Our own mean-field simulations of thermal ALD on one face of the film, every 25 °C from 50 to 650 °C, with rate constants from plane-wave DFT: rev-vdW-DF2's structures and vibrations, and each functional's single points. Doses are 10 Pa of the precursor for 2 s and 100 Pa of each co-reactant for 10 s. optB88-vdW is close kin to rev-vdW-DF2, and RPBE has no dispersion, which can give a molecule a false barrier to landing. The model has only the film's own surface and buries free carbon only where a quantity says so, so it can miss the decomposition that ends a real window. It assumes that by-products never return, so that an uphill cycle can run, that a dose of Si or B limits itself, and that just one layer of a compound film can react in a cycle, and mixes freely. It also assumes that H and a co-reactant's own species don't crowd the precursor's, though in DFT's layers they do. Many windows rest on that, so a note gives rev-vdW-DF2's value with shared crowding where it differs. Each cycle has its own list of steps, whose choice can change a carbon-bearing precursor's growth hundreds of times, and decide whether there is any. A full layer can jam, since a step's products need their whole size in it, which can give a false lack of growth. Growth can be very sensitive to those sizes: making one residue 7% smaller cut one cycle's a hundredfold, and giving fragments that differ only in H their own sizes, in place of one, moved some onsets by over 200 K, in several functionals alike. Growth counts as the film's where it's near its composition, the precursor doesn't go on depositing with its residues, and no one foreign solid stays favoured, with over one atom a nm² of its foreign elements on the face, through all the doses (in unlimited growth, the precursor's) of the last cycle, or of most of the last ones where they swing. One usually is after some dose, so a real film may be impure. Growth doesn't count as self-limited where a longer dose of the precursor, or of a co-reactant with Al or Zn, was found to raise the deposit steeply, to several layers. All four functionals put every checked deposition from a halide, a carbonyl or RuO4 too far uphill, by about half of its enthalpy's mean size, so a lack of growth, or etching, may be false even where they agree. This model missed our pass mark against published processes (70% of each outcome right, and temperatures within 50 K, better than guessing their median and 75% in order). So did an earlier version, whose cases guided its changes. It ran at its own doses, on flat faces, and is fitted to no case, but wasn't built blind to any. Growth counted, self-limited or not, at any temperature that the paper tried, unless one foreign solid stayed favoured. The figures are rev-vdW-DF2's. Its new cases are too few for a pass. Of 6 processes that grew the metal, it grew it in 3, but all of those are just old cases with one more dose. In 6 that grew an oxide or a nitride, it grew no metal, but nothing else either. For 7 precursors, its temperatures of decomposition were a mean 219 K from the published ones (42% of the absolute temperature; +162 K with its sign), or 120 K (23%; +40 K) if their carbon can become graphite, against 85 K for guessing their median. Many of the published ones are only upper bounds, and one is disputed. On the old cases, which are no test of the changes, it grew the metal in 19 of the 24 that did (RPBE in 4, and rev-vdW-DF2 in 2 if every adsorbate crowds every other), and wrongly in 3 of the 11 that didn't. It was off by 78 K (16%; +58 K) in 18 lowest reported temperatures of growth, against 47 K for guessing, and by 267 K (50%; +255 K) in 8 of decomposition, or 126 K (24%; +37 K) with graphite, against 86 K. Temperatures outside 50 to 650 °C count as those ends, and without graphite 9 of the 15 precursors didn't decompose below 650 °C. Most of the processes that grew the metal burn the ligands of Ru, Rh or Ir, and none confirms the model's growth from a chloride, or of a silicide or an aluminide. The model also missed our pass mark on published processes for Co, Cu, Ni, Pt, W and four nitrides, with no silicide or aluminide among them. They were listed beforehand, but the model was then changed after runs on closely related cycles, and a few weren't calculated. In rev-vdW-DF2 it grew the metal in 13 of 15 that did (7 if every adsorbate crowds every other, and 4 in RPBE), though two of those were only a Cu precursor's own decomposition. The count stayed at 13 until more of nitrogen's steps were added, which made it 14, but that came after these results had been seen, so the gain is no test. It grew the metal in just 2 of 12 more that had been set aside as poorer tests. It grew a conducting nitride in 2 of 10 that did, and only from 450 °C. Of 28 that gave an oxide, another nitride or nothing, it wrongly grew the conductor in 11 (4 with that crowding), and nothing in 14. With O₂ or O₃ as the only co-reactant, all 12 processes of Co, Cu, Ni and W really gave oxides, but it gave the metal in 7. It was off by a mean 122 K (23% of the absolute temperature; +89 K with its sign) in 11 lowest reported temperatures of growth, most of all on the nitrides, against 79 K for guessing their median. In 11 temperatures of decomposition, many only bounds and none on Cu or Ni, it was off by 264 K (51%; +264 K), or 135 K (26%; +84 K) with graphite, against 66 K. Those figures count as 650 °C the 2 that didn't grow below that, and the 7 that didn't decompose (1 with graphite)."], "members": [{"member": "Ru(0001)", "note": "As the precursor lands, a ligand already lets go of much of its hold on the metal, so its binding includes that, and its first barriers aren't those of the whole molecule. Whether a search finds such a form is partly chance, and can make similar precursors' binding differ by over 2 eV. The precursor's carbon has no sink in the model's main runs, so any that stays shuts the face, and limits the growth by assumption. A lack of deposition by the precursor alone, or a window's upper end, is therefore no sign that it's stable. In the other limit, if its carbon can also become graphite with no barrier, which may be too easy, the precursor alone first goes on depositing at 175 °C in rev-vdW-DF2. Only bare C atoms and chains become graphite, so any other fragments can jam the face, and delay that by over 100 K.", "rev-vdW-DF2": 0.0, "r²SCAN+rVV10": 125.0, "optB88-vdW": 0.0, "RPBE": 0.0}, {"member": "Ru(10-11)", "note": "As the precursor lands, a ligand already lets go of much of its hold on the metal, so its binding includes that, and its first barriers aren't those of the whole molecule. Whether a search finds such a form is partly chance, and can make similar precursors' binding differ by over 2 eV. The precursor's carbon has no sink in the model's main runs, so any that stays shuts the face, and limits the growth by assumption. A lack of deposition by the precursor alone, or a window's upper end, is therefore no sign that it's stable. In the other limit, if its carbon can also become graphite with no barrier, which may be too easy, the precursor alone first goes on depositing at 125 °C in rev-vdW-DF2. Only bare C atoms and chains become graphite, so any other fragments can jam the face, and delay that by over 100 K.", "rev-vdW-DF2": 0.0, "r²SCAN+rVV10": 0.0, "optB88-vdW": 0.0, "RPBE": 0.0}, {"member": "Ru(10-15)", "note": "With shared crowding, 0 K. At 100 °C rev-vdW-DF2 favours solid C after Ru(Me-amd)2(CO)2, by 0.73 eV an atom. The model keeps such atoms on top, for another dose to remove, so a real film may be less pure, or that solid. In the model all sites are alike, and each fragment and top has the best place that was found, so on this face every site can act as the step's edge, and the terraces have no paths of their own. As the precursor lands, a ligand already lets go of much of its hold on the metal, so its binding includes that, and its first barriers aren't those of the whole molecule. Whether a search finds such a form is partly chance, and can make similar precursors' binding differ by over 2 eV. The precursor's carbon has no sink in the model's main runs, so any that stays shuts the face, and limits the growth by assumption. A lack of deposition by the precursor alone, or a window's upper end, is therefore no sign that it's stable. In the other limit, if its carbon can also become graphite with no barrier, which may be too easy, the precursor alone first goes on depositing at 125 °C in rev-vdW-DF2. Only bare C atoms and chains become graphite, so any other fragments can jam the face, and delay that by over 100 K. Growth counts as self-limited at 75 to 650 °C in optB88-vdW; 275 to 300 and 400 to 650 °C in RPBE, though it's unlimited at a lower temperature. Only thresholds tell the two apart, so it may still rise in step with the dose. At 125 °C in optB88-vdW the cycles don't settle, but swing, and their mean is given. Such swings need the model's uniform layer, and may not be real.", "rev-vdW-DF2": 25.0, "r²SCAN+rVV10": 0.0, "optB88-vdW": 75.0, "RPBE": 75.0}], "agreement": {"margin": 25.0, "all methods but RPBE": {"on_each_member's_sign": {"agree": 0, "disagree": 0, "too_close_to_tell": 3}, "on_each_pair's_order": {"agree": 0, "disagree": 1, "too_close_to_tell": 2}}, "all methods": {"on_each_member's_sign": {"agree": 0, "disagree": 0, "too_close_to_tell": 3}, "on_each_pair's_order": {"agree": 0, "disagree": 1, "too_close_to_tell": 2}}, "r²SCAN+rVV10 against rev-vdW-DF2": {"on_each_member's_sign": {"agree": 0, "disagree": 0, "too_close_to_tell": 3}, "on_each_pair's_order": {"agree": 0, "disagree": 0, "too_close_to_tell": 3}, "mean_difference": 33.3, "mean_absolute_difference_as_percent_of_the_mean_size": null, "mean_absolute_difference_in_changes_between_members_as_percent_of_their_mean_size": null}, "optB88-vdW against rev-vdW-DF2": {"on_each_member's_sign": {"agree": 0, "disagree": 0, "too_close_to_tell": 3}, "on_each_pair's_order": {"agree": 0, "disagree": 0, "too_close_to_tell": 3}, "mean_difference": 16.7, "mean_absolute_difference_as_percent_of_the_mean_size": null, "mean_absolute_difference_in_changes_between_members_as_percent_of_their_mean_size": null}, "RPBE against rev-vdW-DF2": {"on_each_member's_sign": {"agree": 0, "disagree": 0, "too_close_to_tell": 3}, "on_each_pair's_order": {"agree": 0, "disagree": 0, "too_close_to_tell": 3}, "mean_difference": 16.7, "mean_absolute_difference_as_percent_of_the_mean_size": null, "mean_absolute_difference_in_changes_between_members_as_percent_of_their_mean_size": null}}}]}